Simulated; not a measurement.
{"property": "segregation of a dopant, solute or vacancy to a planar fault", "host": "Mo", "host_structure": "bcc", "fault": "top of the slip by 1/2[1 1 -1] on (1 1 2)", "guest": "Ti on a site of Mo", "series": ["Guests on sites of Mo at the top of the slip by 1/2[1 1 -1] on (1 1 2) in bcc Mo"], "definition": "A segregation energy is that of the cell with the guest at a site, less that with it at the reference, 11.0 Å from the fault's middle. A negative one means that the fault binds the guest. The crystal has slipped by 0.43 of the vector, where its energy is highest, so a negative one lowers the barrier to slip.", "method": "r²SCAN, with plane waves and PAW, in a fixed periodic cell of 102 sites, in which the faults lie 22 Å apart and the guest 8.9 Å from its images. The learned potential PET-MAD, which knows no charge, relaxed 15 starts, with the guest or its neighbours pushed off each site. r²SCAN relaxed every atom, from each ideal site, keeping each start's symmetry, with each atomic plane's centre held sideways. The plane waves faded out smoothly about a cutoff of 450 eV, with Gaussian smearing of 0.2 eV, and energies are taken to zero width. It was relaxed on 4×4×1 k-points, and its energy is on 7×7×2. The DFT code's search for lower electronic states ran on each final structure, on the coarser mesh, and included magnetic ones. PBEsol and RPBE repeated the main sites as single points on r²SCAN's structures, at 330 and 330 eV. The structures were scaled by 0.993 for PBEsol and 1.008 for RPBE, which brings the pure host to that functional's own volume. There is no spin–orbit coupling, and no vibration or temperature. Neighbours are listed out to 3.33 Å, or to 1.22 times the nearest one's distance if that is more.", "known_errors": "These segregation energies haven't been checked against measurements. Wider or longer cells, or denser k-meshes, moved the energies of ten substitutional solutes in nonmagnetic elemental metals by 0.005 eV (5%) on average, and at most by 0.02. Larger cells weren't tried in compounds. A search with three times the starts and no symmetry changed one of 13 cases drawn at random, none of them an interstitial, by over 0.01 eV. That was Ni in TiN, by 0.06, which can leave its site in several directions. A metal's expansion is an estimate, corrected by the finer mesh's stress and a guessed stiffness, and can differ by 0.05 Å from its relaxed structure's.", "segregation_energy_on_the_site_nearest_the_fault's_middle_eV": {"r2SCAN": 0.102, "PBEsol": 0.148, "RPBE": 0.117}, "agreement": "The methods agree on the sign. They span 0.046, or 38% of their mean size.", "lowest_site_near_the_fault": {"height_ang": -2.03, "segregation_energy_eV": {"r2SCAN": 0.081, "PBEsol": 0.117, "RPBE": 0.094}}, "sites": [{"height_ang": -0.75, "segregation_energy_eV": {"r2SCAN": 0.102, "PBEsol": 0.148, "RPBE": 0.117}, "r2SCAN": {"without_the_guest": {"neighbours_ang": "2 Mo at 2.701, 3 Mo at 2.724, 2 Mo at 2.729, 1 Mo at 2.857, 3 Mo at 3.147", "bader_charge_e": -0.03}, "neighbours_ang": "2 Mo at 2.728, 1 Mo at 2.734, 2 Mo at 2.745, 1 Mo at 2.803, 1 Mo at 2.826, 1 Mo at 2.838, 2 Mo at 3.135, 1 Mo at 3.156", "move_off_the_site_ang": 0.02, "bader_charge_e": 1.15, "segregation_on_the_coarser_mesh_eV": 0.129}}, {"height_ang": -2.03, "segregation_energy_eV": {"r2SCAN": 0.081, "PBEsol": 0.117, "RPBE": 0.094}, "r2SCAN": {"without_the_guest": {"neighbours_ang": "1 Mo at 2.715, 4 Mo at 2.727, 2 Mo at 2.730, 1 Mo at 2.857, 1 Mo at 3.139, 4 Mo at 3.150", "bader_charge_e": 0.02}, "neighbours_ang": "3 Mo at 2.742, 2 Mo at 2.752, 2 Mo at 2.758, 1 Mo at 2.843, 2 Mo at 3.119, 1 Mo at 3.132, 2 Mo at 3.154", "move_off_the_site_ang": 0.02, "bader_charge_e": 1.2, "segregation_on_the_coarser_mesh_eV": 0.093}}, {"height_ang": -3.32, "segregation_energy_eV": {"r2SCAN": 0.101}, "r2SCAN": {"without_the_guest": {"neighbours_ang": "1 Mo at 2.715, 3 Mo at 2.722, 4 Mo at 2.730, 1 Mo at 3.139, 3 Mo at 3.145, 2 Mo at 3.152", "bader_charge_e": 0.01}, "neighbours_ang": "1 Mo at 2.724, 3 Mo at 2.737, 3 Mo at 2.743, 1 Mo at 2.748, 2 Mo at 3.126, 2 Mo at 3.135, 2 Mo at 3.147", "move_off_the_site_ang": 0.01, "bader_charge_e": 1.2, "segregation_on_the_coarser_mesh_eV": 0.108}}, {"height_ang": -9.74, "segregation_energy_eV": {"r2SCAN": -0.021}, "r2SCAN": {"without_the_guest": {"neighbours_ang": "7 Mo at 2.728, 1 Mo at 2.732, 5 Mo at 3.150, 1 Mo at 3.154", "bader_charge_e": 0.0}, "neighbours_ang": "2 Mo at 2.738, 6 Mo at 2.743, 6 Mo at 3.142", "move_off_the_site_ang": 0.0, "bader_charge_e": 1.2, "segregation_on_the_coarser_mesh_eV": -0.033}}, {"height_ang": -11.03, "role": "the reference", "stands_at_eV": 0.0, "r2SCAN": {"without_the_guest": {"neighbours_ang": "8 Mo at 2.729, 6 Mo at 3.150", "bader_charge_e": 0.0}, "neighbours_ang": "8 Mo at 2.741, 6 Mo at 3.142", "move_off_the_site_ang": 0.0, "bader_charge_e": 1.2}}], "relaxation_volume_at_the_reference_from_the_cell's_pressure_r2SCAN_ang3": -0.2, "clean_fault_r2SCAN": {"energy_mJ_per_m2": 1591, "expansion_along_the_normal_ang": 0.18, "volume_for_each_site_ang3": 15.77}, "perfect_crystal_r2SCAN": {"space_group": "Im-3m (229)", "unstrained_cell_to_which_the_indices_refer": {"a_ang": 3.151, "b_ang": 3.151, "c_ang": 3.151, "alpha": 90.0, "beta": 90.0, "gamma": 90.0}, "bulk_modulus_at_fixed_shape_and_sites_GPa": 272}, "structures_r2SCAN": {"about": "The atoms are those nearest the guest, in Å from it, with z along the fault's normal.", "cell_ang": [[0.0, -8.912, 0.0], [8.186, 4.456, 0.0], [0.646, -2.228, 22.051]], "at_a_height_of_-0.75_ang": ["Ti 0.000 0.000 0.000", "Mo -0.278 2.269 1.487", "Mo -0.278 -2.268 1.490", "Mo 0.902 0.000 -2.581", "Mo -0.922 -2.233 -1.302", "Mo -0.922 2.234 -1.303", "Mo 2.802 0.004 -0.020", "Mo -2.825 0.000 -0.024", "Mo 0.626 0.001 2.768", "Mo 1.803 -2.214 -1.293", "Mo 1.804 2.217 -1.294", "Mo -1.828 0.001 -2.573", "Mo -2.085 0.001 2.760", "Mo 2.444 -2.224 1.483", "Mo 2.449 2.228 1.483", "Mo -2.995 2.233 1.484", "Mo -2.998 -2.233 1.485", "Mo 3.358 0.001 2.765", "Mo -0.015 -4.455 -0.037", "Mo -0.013 -2.228 -3.859", "Mo -0.014 2.230 -3.860", "Mo -3.647 -2.216 -1.303", "Mo -3.646 2.218 -1.304", "Mo 3.636 0.001 -2.589", "Mo -1.187 -2.230 4.060", "Mo -1.187 2.233 4.059", "Mo 1.545 -2.228 4.059", "Mo 1.546 2.229 4.059"], "at_the_reference": ["Ti 0.000 0.000 0.000", "Mo 0.909 0.000 -2.582", "Mo -0.909 0.000 2.582", "Mo 2.741 0.000 0.001", "Mo -2.741 0.000 -0.001", "Mo 0.912 -2.241 1.290", "Mo -0.912 2.241 -1.290", "Mo 0.913 2.241 1.289", "Mo -0.913 -2.241 -1.289", "Mo 1.816 0.000 2.563", "Mo -1.816 0.000 -2.563", "Mo 1.818 -2.220 -1.280", "Mo -1.818 2.220 1.280", "Mo 1.819 2.220 -1.280", "Mo -1.819 -2.220 1.280", "Mo 3.635 -2.228 1.287", "Mo -3.635 2.228 -1.287", "Mo 3.635 2.228 1.287", "Mo -3.635 -2.228 -1.287", "Mo -3.639 0.000 2.572", "Mo 3.639 0.000 -2.572", "Mo 0.000 -4.456 0.000", "Mo 0.000 -2.231 -3.859", "Mo 0.000 2.231 3.859", "Mo 0.000 2.230 -3.859", "Mo 0.000 -2.230 3.859"]}, "run_times": ["r²SCAN relaxation of the perfect crystal, in the DFT code (1 atoms): 13 s on 8 vCPUs (AMD EPYC).", "r²SCAN single points of the perfect crystal, in the DFT code, in which at least one calculation stopped for want of memory (17 atoms): 650 s on 8 vCPUs (AMD EPYC).", "r²SCAN relaxations and single points along a slip, in the DFT code, 2 runs (17 atoms): 301 to 2,166 s each on 16 vCPUs (AMD EPYC).", "a search of a guest's sites and forms on the learned potential PET-MAD (102 atoms): 39 s on 16 vCPUs (Intel Xeon).", "r²SCAN runs of the wide cell without a guest, in the DFT code, 2 runs (102 atoms): 133 to 820 s each on 16 vCPUs (AMD EPYC).", "r²SCAN relaxation and single point of a guest at one site, in the DFT code, 5 runs (102 atoms): 1,235 to 3,049 s each on 16 vCPUs (AMD EPYC, AMD EPYC 9755, Intel Xeon, Intel Xeon 6975P-C).", "PBEsol search for the perfect crystal's volume, in the DFT code (1 atoms): 5 s on 8 vCPUs (AMD EPYC).", "PBEsol single points on r²SCAN's structures, in the DFT code, 3 runs (102 atoms): 357 to 989 s each on 16 vCPUs (AMD EPYC 9755, AMD EPYC 9R45).", "RPBE search for the perfect crystal's volume, in the DFT code (1 atoms): 6 s on 8 vCPUs (AMD EPYC).", "RPBE single points on r²SCAN's structures, in the DFT code, 3 runs (102 atoms): 712 to 1,163 s each on 16 vCPUs (AMD EPYC 9755, Intel Xeon 6975P-C)."]}